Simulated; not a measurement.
{"subject": "Diffusion of Br along the Σ5 (310)[001] symmetric tilt boundary of Rh (fcc)", "series": ["Solutes and the host's own atoms diffusing along the Σ5 (310)[001] symmetric tilt boundary of Rh (fcc), in which the moving element changes", "Diffusion of Br along grain boundaries of Rh (fcc), in which the boundary changes", "Diffusion of Br along the Σ5 (310)[001] symmetric tilt boundary of metals, in which the host changes"], "method": "Plane-wave PAW r²SCAN, at a cutoff of 450 eV, with no spin–orbit coupling, zero-point energy, tunnelling or entropy. The periodic cell has 152 sites and one defect, 9.7 Å from its images. Its size is fixed, as are the atoms at its second boundary, 11.8 Å away. The perfect crystal's cell has 108 sites, and meshes that are about as dense. A learned potential proposed the defect's forms and the hops between them, some of several atoms at once, within about 4.5 Å of the boundary. An optimiser of ours then relaxed on r²SCAN's forces the forms that might be lowest, and the forms and saddles of the lowest routes, aiming at 0.03 eV/Å, on 4 k-points and with a Gaussian smearing of 0.25 eV. Those runs had no spin. It passed by those of the host's hops that the potential, corrected by the case's DFT results, put about 0.3 eV or more under their route's top. Hops in which atoms pass from site to site in a ring round the cell were left out. Each relaxed hop was traced from end to end, in steps that move no atom by more than about 1 Å, so a short one may have no points but its ends and its top. No frequencies were calculated. Each energy is a single point on 28 k-points, with a search for lower electronic states, extrapolated from a smearing of 0.15 eV. There the program solves a few k-points and interpolates to the rest, and the search's trials take a coarser mesh. The other methods are such single points on r²SCAN's deciding structures, on 28 k-points, scaled to their own volume of Rh: PBEsol (360 eV, lengths × 0.9943) and RPBE (360 eV, lengths × 1.0142). Lengths, charges and moments are r²SCAN's. A route is a chain of hops that carries Br on without end, at least partly along the named direction, and its migration barrier is its highest point over that defect's lowest form. A guest and its vacancy or extra atom travel together, within about half the cell's width, so routes on which they part are left out. Each activation energy counts from the lowest state in its own cell, so where the boundary binds the mover it can have a higher one than the crystal and still carry more. An activation energy adds the cost of forming that defect from the lowest state of Br in the same cell, with the host's atoms taken from or given to the perfect crystal.", "known_errors": "In random cases without a gap, a second search, twice as hard and on another potential, changed the easiest direction's value by 0.03 eV on average (2% of the mean value), and by over 0.1 eV in 4 of 32, and the other direction's by 0.02 eV on average (1% of the mean value), and by over 0.1 eV in 3 of 32. In tests, mostly of metals' grain boundaries, a new search in a cell of about twice the area changed the easiest direction's value by 0.15 eV on average (8% of the mean value), and by over 0.1 eV in 7 of 12, and the other direction's by 0.13 eV on average (6% of the mean value), and by over 0.1 eV in 3 of 11. One ordered boundary or interface at 0 K isn't a real one, which is more disordered and has many routes.", "lab_check": "This sort missed its lab check, of activation energies in metals. Differences between guests in one metal were off by 0.41 eV, or 148% of their measured size. Differences between metals' self-diffusion were off by 0.50 eV, or 54% of their measured size. Most guests' measurements are of the triple product, which includes segregation, and were compared with the route's top over the guest in the perfect crystal. The median of three of our higher-energy boundaries stood for a polycrystal. Each was taken in its easiest direction, though a real polycrystal needs the harder ones too.", "clean_boundary": {"method": "r²SCAN", "crystal": "fcc", "sigma": 5, "disorientation_deg": 36.87, "energy_J_m2": 1.458, "excess_volume_A": 0.35, "work_of_separation_J_m2": 4.14, "roomiest_hole_radius_A": 2.08, "roomiest_hole_radius_in_the_bulk_A": 1.9, "repeat_in_coincidence_cells": 1, "found_by": "A search of 3,467 trials on interatomic potentials, ranked by the learned PET-MAD, varied the grains' slide, the boundary's number of atoms and its repeat, at the crystal's composition. r²SCAN relaxed the lowest candidates, and this is the lowest of those that ended soundly, or the simplest that ties with it."}, "in_the_perfect_crystal": [{"defect": "Br on a site", "searched": {"PET-MAD": {"starts": 5, "forms": 1}, "r²SCAN": {"forms": 1}}, "forms": [{"form": "A", "Br": {"neighbours_A": {"Rh": [2.59, 2.6, 2.62, 2.63, 2.72, 2.74, 2.77, 2.78, 2.87, 2.88, 2.9, 2.91]}, "next_atom_beyond_those_A": 3.59, "Voronoi_volume_A3": 14.6, "from_the_nearest_Rh_site_A": 0.21, "Bader_charge_e": -0.16}, "over_the_lowest_form_eV": {"r²SCAN": 0.0}}], "lowest_form_over_the_lowest_state_of_Br_here_eV": {"r²SCAN": 0.0, "PBEsol": 0.0, "RPBE": 0.0}}, {"defect": "Br in place of Rh, with one Rh vacancy", "searched": {"PET-MAD": {"starts": 20, "forms": 5, "paths": 10}, "r²SCAN": {"forms": 2, "paths": 2, "further_tops_looked_at": 1}}, "forms": [{"form": "A", "Br": {"neighbours_A": {"Rh": [2.46, 2.46, 2.46, 2.47]}, "next_atom_beyond_those_A": 2.85, "Voronoi_volume_A3": 17.0, "from_the_nearest_Rh_site_A": 0.76, "Bader_charge_e": -0.17}, "emptiest_Rh_site_before_it_was_emptied": {"neighbours_A": {"Rh": [2.69, 2.69, 2.69, 2.69, 2.69, 2.69, 2.69, 2.69, 2.69, 2.69, 2.69, 2.69]}, "next_atom_beyond_those_A": 3.8, "Voronoi_volume_A3": 13.7}, "nearest_atom_to_that_site_now_A": 1.93, "Br_to_that_A": 1.93, "over_the_lowest_form_eV": {"r²SCAN": 0.0}}, {"form": "B", "Br": {"neighbours_A": {"Rh": [2.57, 2.57, 2.6, 2.61, 2.75, 2.75, 2.76, 2.76, 2.93, 2.94, 2.94, 2.94]}, "next_atom_beyond_those_A": 3.53, "Voronoi_volume_A3": 14.7, "from_the_nearest_Rh_site_A": 0.28, "Bader_charge_e": -0.17}, "emptiest_Rh_site_before_it_was_emptied": {"neighbours_A": {"Rh": [2.69, 2.69, 2.69, 2.69, 2.69, 2.69, 2.69, 2.69, 2.69, 2.69, 2.69, 2.69]}, "next_atom_beyond_those_A": 3.8, "Voronoi_volume_A3": 13.7}, "nearest_atom_to_that_site_now_A": 2.58, "Br_to_that_A": 4.43, "over_the_lowest_form_eV": {"r²SCAN": 1.02}}], "lowest_form_over_the_lowest_state_of_Br_here_eV": {"r²SCAN": 0.7, "PBEsol": 1.06, "RPBE": 0.72}, "main_hops": [{"hop": 1, "between_forms": ["A", "A"], "atoms_that_move_A": [["Br", 1.16]], "Br_at_the_top": {"neighbours_A": {"Rh": [2.42, 2.42, 2.42, 2.42]}, "next_atom_beyond_those_A": 3.04, "Voronoi_volume_A3": 17.6, "Bader_charge_e": -0.19}, "top_over_its_two_ends_eV": {"r²SCAN": [0.11, 0.11]}, "top_over_the_lowest_form_eV": {"r²SCAN": 0.11}}, {"hop": 2, "between_forms": ["A", "B"], "atoms_that_move_A": [["Rh", 2.56]], "Rh_at_the_top": {"neighbours_A": {"Rh": [2.43, 2.46, 2.48, 2.51, 2.78, 2.89, 2.97, 3.06], "Br": [2.99]}, "next_atom_beyond_those_A": 3.4, "Voronoi_volume_A3": 16.8, "Bader_charge_e": 0.08}, "top_over_its_two_ends_eV": {"r²SCAN": [2.19, 1.17]}, "top_over_the_lowest_form_eV": {"r²SCAN": 2.19}}], "lowest_route_in_any_direction": {"hops_in_a_repeat": 7, "repeat_A": 2.69, "highest_hop": 2, "migration_barrier_eV": {"r²SCAN": 2.19, "PBEsol": 2.26, "RPBE": 2.0}}}, {"defect": "Br as an interstitial, or on a site beside an interstitial Rh atom", "not_calculated": "The learned potential put this defect's forms, and any routes that it found, over 1 eV above another's."}], "at_the_boundary": [{"defect": "Br on a site", "searched": {"PET-MAD": {"starts": 23, "forms": 7}, "r²SCAN": {"forms": 2}}, "forms": [{"form": "A", "Br": {"height_A": 0.52, "neighbours_A": {"Rh": [2.45, 2.56, 2.61, 2.66, 2.73, 2.8, 2.81, 2.87, 3.01]}, "next_atom_beyond_those_A": 3.18, "Voronoi_volume_A3": 15.8, "from_the_nearest_Rh_site_A": 0.16, "Bader_charge_e": -0.26}, "over_the_lowest_form_eV": {"r²SCAN": 0.0}}], "lowest_form_over_the_lowest_state_of_Br_here_eV": {"r²SCAN": 0.0, "PBEsol": 0.0, "RPBE": 0.0}}, {"defect": "Br in place of Rh, with one Rh vacancy", "searched": {"PET-MAD": {"starts": 167, "forms": 129, "paths": 470}, "r²SCAN": {"forms": 14, "paths": 12, "further_tops_looked_at": 22}}, "forms": [{"form": "A", "Br": {"height_A": 0.64, "neighbours_A": {"Rh": [2.48, 2.54, 2.55, 2.64, 2.65, 2.76]}, "next_atom_beyond_those_A": 3.16, "Voronoi_volume_A3": 18.1, "from_the_nearest_Rh_site_A": 0.89, "Bader_charge_e": -0.24}, "emptiest_Rh_site_before_it_was_emptied": {"height_A": 1.77, "neighbours_A": {"Rh": [2.45, 2.6, 2.63, 2.63, 2.64, 2.64, 2.67, 2.67, 2.72, 2.72]}, "next_atom_beyond_those_A": 3.56, "Voronoi_volume_A3": 14.3}, "nearest_atom_to_that_site_now_A": 1.82, "Br_to_that_A": 1.82, "over_the_lowest_form_eV": {"r²SCAN": 0.0}}, {"form": "B", "Br": {"height_A": 0.37, "neighbours_A": {"Rh": [2.53, 2.57, 2.57, 2.88, 2.89]}, "next_atom_beyond_those_A": 3.27, "Voronoi_volume_A3": 19.4, "from_the_nearest_Rh_site_A": 1.03, "Bader_charge_e": -0.26}, "emptiest_Rh_site_before_it_was_emptied": {"height_A": 1.77, "neighbours_A": {"Rh": [2.45, 2.6, 2.63, 2.63, 2.64, 2.64, 2.67, 2.67, 2.72, 2.72]}, "next_atom_beyond_those_A": 3.56, "Voronoi_volume_A3": 14.3}, "nearest_atom_to_that_site_now_A": 1.43, "Br_to_that_A": 1.43, "over_the_lowest_form_eV": {"r²SCAN": 0.01}}, {"form": "C", "Br": {"height_A": 0.53, "neighbours_A": {"Rh": [2.5, 2.52, 2.59, 2.67, 2.75, 2.85]}, "next_atom_beyond_those_A": 3.25, "Voronoi_volume_A3": 18.9, "from_the_nearest_Rh_site_A": 1.3, "Bader_charge_e": -0.23}, "emptiest_Rh_site_before_it_was_emptied": {"height_A": 0.58, "neighbours_A": {"Rh": [2.45, 2.59, 2.59, 2.6, 2.61, 2.7, 2.7, 2.72, 2.72]}, "next_atom_beyond_those_A": 3.22, "Voronoi_volume_A3": 14.4}, "nearest_atom_to_that_site_now_A": 1.49, "Br_to_that_A": 1.49, "over_the_lowest_form_eV": {"r²SCAN": 0.42}}, {"form": "D", "Br": {"height_A": 0.56, "neighbours_A": {"Rh": [2.38, 2.55, 2.59, 2.61, 2.72, 2.73, 2.96, 2.99, 3.01]}, "next_atom_beyond_those_A": 3.51, "Voronoi_volume_A3": 16.2, "from_the_nearest_Rh_site_A": 0.4, "Bader_charge_e": -0.26}, "emptiest_Rh_site_before_it_was_emptied": {"height_A": 0.58, "neighbours_A": {"Rh": [2.45, 2.59, 2.59, 2.6, 2.61, 2.7, 2.7, 2.72, 2.72]}, "next_atom_beyond_those_A": 3.22, "Voronoi_volume_A3": 14.4}, "nearest_atom_to_that_site_now_A": 2.31, "Br_to_that_A": 2.85, "over_the_lowest_form_eV": {"r²SCAN": 0.98}}, {"form": "E", "Br": {"height_A": 0.58, "neighbours_A": {"Rh": [2.47, 2.59, 2.62, 2.65, 2.7, 2.72, 2.75, 2.86, 3.1]}, "next_atom_beyond_those_A": 3.22, "Voronoi_volume_A3": 15.7, "from_the_nearest_Rh_site_A": 0.13, "Bader_charge_e": -0.25}, "emptiest_Rh_site_before_it_was_emptied": {"height_A": 1.77, "neighbours_A": {"Rh": [2.45, 2.6, 2.63, 2.63, 2.64, 2.64, 2.67, 2.67, 2.72, 2.72]}, "next_atom_beyond_those_A": 3.56, "Voronoi_volume_A3": 14.3}, "nearest_atom_to_that_site_now_A": 2.22, "Br_to_that_A": 4.48, "over_the_lowest_form_eV": {"r²SCAN": 0.99}}, {"form": "F", "Br": {"height_A": 0.54, "neighbours_A": {"Rh": [2.44, 2.47, 2.55, 2.63, 2.65, 2.74, 2.89, 3.02]}, "next_atom_beyond_those_A": 3.08, "Voronoi_volume_A3": 15.6, "from_the_nearest_Rh_site_A": 0.34, "Bader_charge_e": -0.26}, "emptiest_Rh_site_before_it_was_emptied": {"height_A": 0.58, "neighbours_A": {"Rh": [2.45, 2.59, 2.59, 2.6, 2.61, 2.7, 2.7, 2.72, 2.72]}, "next_atom_beyond_those_A": 3.22, "Voronoi_volume_A3": 14.4}, "nearest_atom_to_that_site_now_A": 2.3, "Br_to_that_A": 3.46, "over_the_lowest_form_eV": {"r²SCAN": 1.17}}], "lowest_form_over_the_lowest_state_of_Br_here_eV": {"r²SCAN": 0.32, "PBEsol": 0.51, "RPBE": 0.29}, "main_hops": [{"hop": 1, "between_forms": ["E", "C"], "atoms_that_move_A": [["Rh", 2.48], ["Br", 1.62]], "Br_at_the_top": {"height_A": 0.53, "neighbours_A": {"Rh": [2.48, 2.49, 2.6, 2.68, 2.72, 2.88]}, "next_atom_beyond_those_A": 3.2, "Voronoi_volume_A3": 18.1, "Bader_charge_e": -0.24}, "top_over_its_two_ends_eV": {"r²SCAN": [0.5, 1.07]}, "top_over_the_lowest_form_eV": {"r²SCAN": 1.49}}, {"hop": 2, "between_forms": ["F", "F"], "atoms_that_move_A": [["Br", 3.13]], "Br_at_the_top": {"height_A": 0.21, "neighbours_A": {"Rh": [2.33, 2.35, 2.36, 2.69, 2.69]}, "next_atom_beyond_those_A": 3.25, "Voronoi_volume_A3": 17.9, "Bader_charge_e": -0.18}, "top_over_its_two_ends_eV": {"r²SCAN": [0.34, 0.34]}, "top_over_the_lowest_form_eV": {"r²SCAN": 1.51}}, {"hop": 3, "between_forms": ["E", "one that isn't listed"], "atoms_that_move_A": [["Rh", 2.57]], "Rh_at_the_top": {"height_A": 1.83, "neighbours_A": {"Rh": [2.43, 2.48, 2.62, 2.63, 2.87, 2.93, 3.03], "Br": [2.6]}, "next_atom_beyond_those_A": 3.08, "Voronoi_volume_A3": 16.7, "Bader_charge_e": 0.07}, "top_over_the_lowest_form_eV": {"r²SCAN": 1.57}}, {"hop": 4, "between_forms": ["B", "D"], "atoms_that_move_A": [["Rh", 2.51], ["Br", 0.94]], "Br_at_the_top": {"height_A": 0.33, "neighbours_A": {"Rh": [2.36, 2.51, 2.53, 2.53, 2.73, 2.76, 2.92, 3.04, 3.08, 3.11]}, "next_atom_beyond_those_A": 3.49, "Voronoi_volume_A3": 15.2, "Bader_charge_e": -0.23}, "top_over_its_two_ends_eV": {"r²SCAN": [1.6, 0.63]}, "top_over_the_lowest_form_eV": {"r²SCAN": 1.61}}, {"hop": 5, "between_forms": ["F", "C"], "atoms_that_move_A": [["Rh", 2.78], ["Br", 1.27]], "Br_at_the_top": {"height_A": 0.61, "neighbours_A": {"Rh": [2.45, 2.48, 2.49, 2.52, 2.67, 2.92, 2.96]}, "next_atom_beyond_those_A": 3.1, "Voronoi_volume_A3": 16.1, "Bader_charge_e": -0.24}, "top_over_its_two_ends_eV": {"r²SCAN": [0.45, 1.2]}, "top_over_the_lowest_form_eV": {"r²SCAN": 1.62}}], "lowest_route_along_[001]": {"hops_in_a_repeat": 5, "repeat_A": {"[001]": 3.8, "[1-30]": 0.0}, "highest_hop": 5, "migration_barrier_eV": {"r²SCAN": 1.62, "PBEsol": 1.63, "RPBE": 1.47}}, "lowest_route_along_[1-30]": {"highest_hop": 4, "migration_barrier_eV": {"r²SCAN": 1.61, "PBEsol": 1.56, "RPBE": 1.48}}}, {"defect": "Br as an interstitial, or on a site beside an interstitial Rh atom", "searched": {"PET-MAD": {"starts": 146, "forms": 47, "paths": 726}, "r²SCAN": {"forms": 9, "paths": 8, "further_tops_looked_at": 20}}, "forms": [{"form": "A", "Br": {"height_A": 1.5, "neighbours_A": {"Rh": [2.4, 2.45, 2.46, 2.48, 2.54]}, "next_atom_beyond_those_A": 2.81, "Voronoi_volume_A3": 15.8, "from_the_nearest_Rh_site_A": 1.17, "Bader_charge_e": -0.19}, "Rh_atom_farthest_off_a_site": {"height_A": 1.08, "neighbours_A": {"Rh": [2.49, 2.49, 2.52, 2.53, 2.57, 2.66, 2.78, 2.84], "Br": [2.54]}, "next_atom_beyond_those_A": 3.11, "Voronoi_volume_A3": 14.1, "from_the_nearest_Rh_site_A": 1.68}, "Br_to_that_A": 2.54, "host_atoms_well_off_their_sites": 3, "over_the_lowest_form_eV": {"r²SCAN": 0.0}}, {"form": "B", "Br": {"height_A": 0.72, "neighbours_A": {"Rh": [2.37, 2.38, 2.38, 2.42, 2.52, 2.52, 2.72, 2.86]}, "next_atom_beyond_those_A": 3.23, "Voronoi_volume_A3": 13.6, "from_the_nearest_Rh_site_A": 1.53, "Bader_charge_e": -0.16}, "host_atoms_well_off_their_sites": 1, "over_the_lowest_form_eV": {"r²SCAN": 0.08}}, {"form": "C", "Br": {"height_A": 0.42, "neighbours_A": {"Rh": [2.43, 2.45, 2.49, 2.55, 2.58, 2.7]}, "next_atom_beyond_those_A": 2.98, "Voronoi_volume_A3": 15.6, "from_the_nearest_Rh_site_A": 0.64, "Bader_charge_e": -0.19}, "Rh_atom_farthest_off_a_site": {"height_A": 0.54, "neighbours_A": {"Rh": [2.39, 2.41, 2.42, 2.52, 2.59, 2.68], "Br": [2.58]}, "next_atom_beyond_those_A": 2.98, "Voronoi_volume_A3": 13.9, "from_the_nearest_Rh_site_A": 1.65}, "Br_to_that_A": 2.58, "host_atoms_well_off_their_sites": 2, "over_the_lowest_form_eV": {"r²SCAN": 0.39}}, {"form": "D", "Br": {"height_A": 0.64, "neighbours_A": {"Rh": [2.52, 2.52, 2.72, 2.72, 2.94, 2.94, 3.05, 3.1, 3.14, 3.14]}, "next_atom_beyond_those_A": 3.19, "Voronoi_volume_A3": 17.5, "from_the_nearest_Rh_site_A": 0.41, "Bader_charge_e": -0.2}, "Rh_atom_farthest_off_a_site": {"height_A": 0.72, "neighbours_A": {"Rh": [2.4, 2.43, 2.44, 2.49, 2.52, 2.57, 2.57, 2.83, 2.87, 2.88]}, "next_atom_beyond_those_A": 3.22, "Voronoi_volume_A3": 13.1, "from_the_nearest_Rh_site_A": 1.84}, "Br_to_that_A": 4.4, "host_atoms_well_off_their_sites": 2, "over_the_lowest_form_eV": {"r²SCAN": 0.6}}, {"form": "E", "Br": {"height_A": 0.43, "neighbours_A": {"Rh": [2.37, 2.37, 2.37, 2.45, 2.54]}, "next_atom_beyond_those_A": 2.98, "Voronoi_volume_A3": 14.9, "from_the_nearest_Rh_site_A": 1.2, "Bader_charge_e": -0.14}, "Rh_atom_farthest_off_a_site": {"height_A": 0.83, "neighbours_A": {"Br": [2.37], "Rh": [2.44, 2.44, 2.53, 2.54, 2.63, 2.65, 2.68]}, "next_atom_beyond_those_A": 3.19, "Voronoi_volume_A3": 13.8, "from_the_nearest_Rh_site_A": 1.29}, "Br_to_that_A": 2.37, "host_atoms_well_off_their_sites": 1, "over_the_lowest_form_eV": {"r²SCAN": 0.66}}], "lowest_form_over_the_lowest_state_of_Br_here_eV": {"r²SCAN": 0.72, "PBEsol": 0.73, "RPBE": 0.65}, "main_hops": [{"hop": 1, "between_forms": ["B", "one that isn't listed"], "atoms_that_move_A": [["Br", 1.64], ["Rh", 1.58], ["Rh", 1.42], ["Rh", 1.37], ["Rh", 1.23]], "Br_at_the_top": {"height_A": 0.25, "neighbours_A": {"Rh": [2.32, 2.39, 2.43, 2.44, 2.53, 2.54, 2.69]}, "next_atom_beyond_those_A": 3.0, "Voronoi_volume_A3": 13.3, "Bader_charge_e": -0.16}, "top_over_the_lowest_form_eV": {"r²SCAN": 0.83}}, {"hop": 2, "between_forms": ["one that isn't listed", "one that isn't listed"], "atoms_that_move_A": [["Rh", 1.83], ["Rh", 1.66], ["Rh", 1.44], ["Rh", 1.23], ["Rh", 1.17]], "Rh_at_the_top": {"height_A": 1.18, "neighbours_A": {"Rh": [2.36, 2.46, 2.46, 2.52, 2.62, 2.68, 2.78, 2.79]}, "next_atom_beyond_those_A": 3.1, "Voronoi_volume_A3": 14.3, "Bader_charge_e": 0.03}, "top_over_the_lowest_form_eV": {"r²SCAN": 0.86}}, {"hop": 3, "between_forms": ["E", "C"], "atoms_that_move_A": [["Rh", 1.98], ["Br", 1.56], ["Rh", 1.3], ["Rh", 1.23]], "Br_at_the_top": {"height_A": 0.27, "neighbours_A": {"Rh": [2.32, 2.34, 2.34, 2.4, 2.54, 2.59]}, "next_atom_beyond_those_A": 3.13, "Voronoi_volume_A3": 14.1, "Bader_charge_e": -0.15}, "top_over_its_two_ends_eV": {"r²SCAN": [0.26, 0.53]}, "top_over_the_lowest_form_eV": {"r²SCAN": 0.92}}, {"hop": 4, "between_forms": ["B", "D"], "atoms_that_move_A": [["Rh", 2.37], ["Rh", 2.01], ["Br", 1.29], ["Rh", 1.08]], "Br_at_the_top": {"height_A": 0.69, "neighbours_A": {"Rh": [2.52, 2.53, 2.53, 2.64, 2.65]}, "next_atom_beyond_those_A": 3.0, "Voronoi_volume_A3": 16.5, "Bader_charge_e": -0.18}, "top_over_its_two_ends_eV": {"r²SCAN": [0.85, 0.33]}, "top_over_the_lowest_form_eV": {"r²SCAN": 0.93}}], "lowest_route_along_[001]": {"hops_in_a_repeat": 6, "repeat_A": {"[001]": 3.8, "[1-30]": 0.0}, "highest_hop": 3, "migration_barrier_eV": {"r²SCAN": 0.92, "PBEsol": 1.01, "RPBE": 0.91}}, "lowest_route_along_[1-30]": {"hops_in_a_repeat": 10, "repeat_A": {"[001]": 0.0, "[1-30]": 6.01}, "highest_hop": 4, "migration_barrier_eV": {"r²SCAN": 0.93, "PBEsol": 0.99, "RPBE": 0.84}}}], "result": {"in the perfect crystal": {"carried_in_r²SCAN_by": "Br in place of Rh, with one Rh vacancy", "activation_energy_eV": {"r²SCAN": 2.88, "PBEsol": 3.32, "RPBE": 2.72}}, "along [001]": {"carried_in_r²SCAN_by": "Br as an interstitial, or on a site beside an interstitial Rh atom", "activation_energy_eV": {"r²SCAN": 1.64, "PBEsol": 1.74, "RPBE": 1.56}}, "along [1-30]": {"carried_in_r²SCAN_by": "Br as an interstitial, or on a site beside an interstitial Rh atom", "activation_energy_eV": {"r²SCAN": 1.64, "PBEsol": 1.72, "RPBE": 1.49}}, "segregation_energy_eV_negative_if_bound": {"r²SCAN": -1.57, "PBEsol": -1.45, "RPBE": -1.38}, "easiest_top_over_the_lowest_state_in_the_perfect_crystal_eV": {"r²SCAN": 0.07, "PBEsol": 0.27, "RPBE": 0.11}, "easiest_direction_less_the_perfect_crystal_eV": {"r²SCAN": -1.24, "PBEsol": -1.6, "RPBE": -1.23}, "agreement": "The methods agree on the sign. In r²SCAN, PBEsol and RPBE the activation energy is lower along the boundary. They span 0.37 eV, or 23% of the largest.", "with_the_segregation_energy_counted": {"about": "That difference plus the segregation energy is the change in the activation energy of the flux of Br, while it's dilute and in equilibrium with the perfect crystal. A strongly bound one soon fills its sites, and then gains less.", "easiest_direction_less_the_perfect_crystal_eV": {"r²SCAN": -2.82, "PBEsol": -3.05, "RPBE": -2.6}, "agreement": "The methods agree on the sign. In r²SCAN, PBEsol and RPBE that flux has a lower activation energy along the boundary. They span 0.45 eV, or 15% of the largest."}, "log10_rates": {"about": "The common logarithm of (kT/h) exp(−E/kT), per second, with that activation energy as E. The prefactor is assumed, and entropies and correlation are left out, so it may be off by a few powers of ten.", "at_100_C": {"easiest direction": {"r²SCAN": -9.3, "PBEsol": -10.3, "RPBE": -7.2, "spread": 3.1}, "perfect crystal": {"r²SCAN": -26.0, "PBEsol": -31.9, "RPBE": -23.8, "spread": 8.1}}, "at_400_C": {"easiest direction": {"r²SCAN": 0.9, "PBEsol": 0.3, "RPBE": 2.0, "spread": 1.7}, "perfect crystal": {"r²SCAN": -8.4, "PBEsol": -11.7, "RPBE": -7.2, "spread": 4.5}}}}, "structures": {"of": "Br as an interstitial, or on a site beside an interstitial Rh atom, at the boundary, relaxed in r²SCAN", "cell_A": [[7.6012, 6.0093, 0.0], [-7.6012, 6.0093, 0.0], [0.0, 0.0, 23.541]], "boundary_at_z_A": 11.77, "symbols": "Rh Rh Rh Rh Rh Rh Rh Rh Rh Rh Rh Rh Rh Rh Rh Rh Rh Rh Rh Rh Rh Rh Rh Rh Rh Rh Rh Rh Rh Rh Rh Rh Rh Rh Rh Rh Rh Rh Rh Rh Rh Rh Rh Rh Rh Rh Rh Rh Rh Rh Rh Rh Rh Rh Rh Rh Rh Rh Rh Rh Rh Rh Rh Rh Rh Rh Rh Rh Rh Rh Rh Rh Rh Rh Rh Rh Rh Rh Rh Rh Rh Rh Rh Rh Rh Rh Rh Rh Rh Rh Rh Rh Rh Rh Rh Rh Rh Rh Rh Rh Rh Rh Rh Rh Rh Rh Rh Rh Rh Rh Rh Rh Rh Rh Rh Rh Rh Rh Rh Rh Rh Rh Rh Rh Rh Rh Rh Rh Rh Rh Rh Rh Rh Rh Rh Rh Rh Rh Rh Rh Rh Rh Rh Rh Rh Rh Rh Rh Rh Rh Rh Rh Br", "lowest_form_A": [[-1.9, 8.8, 0.58], [-3.8, 6.89, 0.99], [-1.9, 11.11, 1.77], [-1.9, 8.11, 21.77], [-3.8, 9.9, 22.55], [-1.9, 11.8, 22.96], [1.9, 2.79, 0.58], [0.0, 0.88, 0.99], [1.9, 5.11, 1.77], [1.9, 2.1, 21.77], [0.0, 3.89, 22.55], [1.9, 5.79, 22.96], [1.9, 8.8, 0.58], [0.0, 6.89, 0.99], [1.9, 11.11, 1.77], [1.9, 8.11, 21.77], [0.0, 9.9, 22.55], [1.9, 11.8, 22.96], [5.7, 8.8, 0.58], [3.8, 6.89, 0.99], [5.7, 11.11, 1.77], [5.7, 8.11, 21.77], [3.8, 9.9, 22.55], [5.7, 11.8, 22.96], [-3.8, 9.3, 2.25], [-1.89, 7.5, 2.84], [-3.8, 11.7, 3.46], [-1.89, 9.88, 4.09], [-3.78, 8.08, 4.67], [-1.89, 6.29, 5.25], [-3.8, 10.5, 5.82], [-1.88, 8.68, 6.49], [-3.78, 6.87, 7.06], [-1.89, 11.07, 7.59], [-3.87, 9.3, 8.13], [-1.8, 7.4, 8.91], [-3.79, 11.68, 9.43], [-3.88, 7.53, 11.74], [-1.9, 5.91, 11.2], [-1.94, 9.39, 12.56], [-3.82, 11.21, 12.9], [-1.92, 6.94, 13.54], [-3.87, 8.78, 14.14], [-1.93, 10.58, 14.78], [-3.82, 6.35, 15.28], [-1.92, 8.15, 15.92], [-3.83, 9.95, 16.52], [-1.91, 11.74, 17.11], [-3.82, 7.53, 17.68], [-1.91, 9.33, 18.31], [-3.81, 11.14, 18.9], [-1.91, 6.91, 19.44], [-3.81, 8.71, 20.08], [-1.9, 10.53, 20.7], [-3.8, 6.31, 21.28], [0.0, 3.3, 2.24], [1.91, 1.49, 2.84], [0.0, 5.68, 3.47], [1.9, 3.87, 4.08], [0.01, 2.08, 4.63], [1.92, 0.28, 5.23], [-0.0, 4.47, 5.85], [1.89, 2.65, 6.44], [0.0, 0.87, 6.99], [1.89, 5.07, 7.61], [0.01, 3.23, 8.23], [1.95, 1.44, 8.89], [0.04, 5.62, 9.48], [1.85, 3.8, 9.95], [0.0, 2.05, 10.76], [1.75, 0.0, 11.18], [1.84, 3.3, 12.37], [-0.02, 5.11, 12.87], [1.86, 0.95, 13.53], [-0.03, 2.72, 14.08], [1.87, 4.55, 14.69], [-0.02, 0.34, 15.32], [1.86, 2.14, 15.92], [-0.02, 3.94, 16.49], [1.89, 5.73, 17.08], [-0.02, 1.53, 17.7], [1.89, 3.33, 18.31], [-0.01, 5.12, 18.87], [1.89, 0.9, 19.45], [-0.01, 2.71, 20.08], [1.9, 4.51, 20.7], [-0.0, 0.31, 21.3], [0.0, 9.3, 2.26], [1.9, 7.5, 2.84], [0.01, 11.69, 3.46], [1.91, 9.88, 4.09], [0.01, 8.08, 4.67], [1.9, 6.29, 5.23], [0.01, 10.48, 5.85], [1.92, 8.66, 6.47], [0.02, 6.87, 7.07], [1.93, 11.09, 7.61], [0.05, 9.27, 8.2], [1.91, 7.42, 8.92], [0.02, 11.8, 9.31], [2.07, 9.8, 9.94], [0.01, 7.5, 11.74], [2.01, 6.03, 11.2], [1.91, 9.3, 12.36], [-0.03, 11.21, 12.91], [1.89, 6.96, 13.53], [0.0, 8.77, 14.14], [1.89, 10.56, 14.69], [-0.02, 6.35, 15.29], [1.9, 8.15, 15.91], [-0.01, 9.95, 16.52], [1.88, 11.73, 17.08], [-0.01, 7.53, 17.68], [1.89, 9.34, 18.3], [-0.01, 11.13, 18.9], [1.89, 6.91, 19.45], [-0.01, 8.71, 20.08], [1.9, 10.52, 20.7], [-0.0, 6.31, 21.28], [3.8, 9.3, 2.25], [5.7, 7.5, 2.84], [3.81, 11.69, 3.47], [5.71, 9.88, 4.08], [3.8, 8.09, 4.66], [5.71, 6.29, 5.22], [3.82, 10.48, 5.86], [5.72, 8.67, 6.45], [3.8, 6.87, 7.04], [5.71, 11.09, 7.65], [3.83, 9.23, 8.22], [5.69, 7.41, 8.86], [3.8, 11.67, 9.47], [5.71, 9.77, 9.93], [3.83, 8.01, 10.8], [5.76, 6.05, 11.15], [5.7, 9.26, 12.34], [3.78, 11.14, 12.86], [5.68, 6.95, 13.52], [3.79, 8.75, 14.06], [5.68, 10.54, 14.66], [3.78, 6.36, 15.31], [5.69, 8.15, 15.9], [3.79, 9.94, 16.48], [5.68, 11.74, 17.06], [3.79, 7.54, 17.69], [5.69, 9.34, 18.3], [3.79, 11.13, 18.87], [5.69, 6.92, 19.47], [3.79, 8.72, 20.08], [5.7, 10.52, 20.7], [3.8, 6.32, 21.3], [-0.34, 9.77, 10.69], [-2.78, 9.2, 10.27]], "top_of_the_easiest_route_A": [[-1.9, 8.8, 0.58], [-3.8, 6.89, 0.99], [-1.9, 11.11, 1.77], [-1.9, 8.11, 21.77], [-3.8, 9.9, 22.55], [-1.9, 11.8, 22.96], [1.9, 2.79, 0.58], [0.0, 0.88, 0.99], [1.9, 5.11, 1.77], [1.9, 2.1, 21.77], [0.0, 3.89, 22.55], [1.9, 5.79, 22.96], [1.9, 8.8, 0.58], [0.0, 6.89, 0.99], [1.9, 11.11, 1.77], [1.9, 8.11, 21.77], [0.0, 9.9, 22.55], [1.9, 11.8, 22.96], [5.7, 8.8, 0.58], [3.8, 6.89, 0.99], [5.7, 11.11, 1.77], [5.7, 8.11, 21.77], [3.8, 9.9, 22.55], [5.7, 11.8, 22.96], [-3.8, 9.32, 2.25], [-1.9, 7.53, 2.84], [-3.81, 11.72, 3.46], [-1.9, 9.92, 4.09], [-3.81, 8.13, 4.66], [-1.91, 6.34, 5.24], [-3.81, 10.54, 5.85], [-1.9, 8.73, 6.47], [-3.82, 6.96, 7.05], [-1.9, 11.17, 7.6], [-3.81, 9.33, 8.22], [-1.9, 7.55, 8.9], [-3.85, 11.73, 9.18], [-1.95, 9.98, 9.99], [-3.8, 8.17, 10.71], [-1.92, 6.28, 11.2], [-1.91, 9.16, 12.37], [-3.87, 10.93, 13.03], [-1.89, 6.83, 13.58], [-3.78, 8.61, 14.12], [-1.89, 10.43, 14.7], [-3.78, 6.24, 15.32], [-1.89, 8.06, 15.93], [-3.8, 9.87, 16.5], [-1.9, 11.66, 17.08], [-3.79, 7.47, 17.69], [-1.9, 9.28, 18.31], [-3.8, 11.08, 18.88], [-1.9, 6.87, 19.46], [-3.8, 8.68, 20.08], [-1.9, 10.5, 20.7], [-3.8, 6.29, 21.29], [-0.0, 3.31, 2.24], [1.9, 1.51, 2.84], [-0.01, 5.72, 3.46], [1.89, 3.91, 4.08], [-0.01, 2.13, 4.65], [1.89, 0.34, 5.24], [-0.02, 4.54, 5.83], [1.88, 2.73, 6.47], [-0.02, 0.97, 7.03], [1.84, 5.16, 7.58], [-0.01, 3.39, 8.23], [1.87, 1.58, 8.88], [0.02, 5.77, 9.52], [2.01, 4.01, 9.98], [0.03, 2.68, 10.75], [2.0, 0.24, 11.22], [1.96, 3.14, 12.38], [0.02, 5.08, 12.72], [1.95, 0.83, 13.63], [0.0, 2.67, 14.1], [1.85, 4.42, 14.7], [0.02, 0.26, 15.32], [1.9, 2.06, 15.94], [-0.01, 3.85, 16.52], [1.89, 5.65, 17.09], [0.0, 1.46, 17.7], [1.9, 3.27, 18.32], [0.0, 5.07, 18.89], [1.9, 0.86, 19.46], [0.0, 2.67, 20.08], [1.9, 4.49, 20.71], [0.0, 0.28, 21.29], [-0.0, 9.32, 2.25], [1.9, 7.52, 2.83], [-0.0, 11.72, 3.47], [1.9, 9.92, 4.09], [-0.0, 8.13, 4.66], [1.89, 6.35, 5.22], [-0.0, 10.54, 5.85], [1.89, 8.75, 6.47], [-0.01, 6.96, 7.06], [1.89, 11.18, 7.62], [-0.01, 9.34, 8.26], [1.9, 7.57, 8.88], [-0.0, 11.73, 9.32], [1.85, 9.97, 10.0], [-0.0, 8.18, 10.74], [1.98, 6.3, 11.19], [1.91, 9.13, 12.38], [0.09, 10.88, 12.99], [1.9, 6.82, 13.6], [0.01, 8.59, 14.11], [1.95, 10.43, 14.71], [-0.0, 6.23, 15.3], [1.9, 8.05, 15.93], [0.01, 9.87, 16.5], [1.91, 11.66, 17.09], [0.0, 7.47, 17.69], [1.91, 9.28, 18.31], [0.0, 11.08, 18.88], [1.9, 6.87, 19.46], [0.0, 8.68, 20.08], [1.9, 10.5, 20.71], [0.0, 6.3, 21.29], [3.8, 9.33, 2.23], [5.7, 7.52, 2.83], [3.8, 11.73, 3.46], [5.69, 9.92, 4.08], [3.8, 8.14, 4.64], [5.7, 6.35, 5.22], [3.79, 10.55, 5.86], [5.69, 8.76, 6.47], [3.79, 6.98, 7.0], [5.7, 11.2, 7.63], [3.78, 9.38, 8.24], [5.67, 7.57, 8.88], [3.78, 11.8, 9.45], [5.63, 10.03, 9.97], [3.78, 8.43, 10.75], [4.76, 6.19, 11.29], [5.67, 9.27, 12.39], [3.8, 11.09, 12.82], [5.69, 6.89, 13.62], [3.81, 8.65, 14.1], [5.71, 10.46, 14.68], [3.79, 6.26, 15.33], [5.71, 8.07, 15.94], [3.82, 9.86, 16.51], [5.71, 11.66, 17.08], [3.8, 7.47, 17.7], [5.7, 9.28, 18.33], [3.8, 11.08, 18.89], [5.7, 6.86, 19.46], [3.8, 8.68, 20.08], [5.7, 10.5, 20.71], [3.8, 6.29, 21.29], [-0.56, 0.54, 11.5]]}, "run_times": ["search for forms and paths on the learned potential PET-MAD, 24 runs (107 to 153 atoms): 3 to 1,204 s each on 8 vCPUs (AMD EPYC, Intel Xeon).", "search for forms and paths on the learned potential PET-MAD, 2 runs (151 to 153 atoms): 2,035 to 3,574 s each on 16 vCPUs (Intel Xeon).", "force constants on the learned potential PET-MAD, from which DFT's optimiser starts, 17 runs (151 to 153 atoms): 46 to 236 s each on 8 vCPUs (AMD EPYC, Intel Xeon).", "r²SCAN relaxations of forms, paths and saddles in the DFT code, 23 runs (151 to 153 atoms): 12 to 172 s each on one H100.", "r²SCAN single point, with a search for lower electronic states, in the DFT code, 26 runs (107 to 153 atoms): 34 to 60 s each on one H100.", "PBEsol stresses of the perfect crystal, for its lattice, in the DFT code (1 atoms): 6 s on 16 vCPUs (AMD EPYC).", "PBEsol single point, with a search for lower electronic states, in the DFT code, 9 runs (151 to 153 atoms): 23 to 27 s each on one H100.", "RPBE stresses of the perfect crystal, for its lattice, in the DFT code (1 atoms): 5 s on 16 vCPUs (AMD EPYC).", "RPBE single point, with a search for lower electronic states, in the DFT code, 9 runs (151 to 153 atoms): 25 to 27 s each on one H100.", "r²SCAN single point, with a search for lower electronic states, in the DFT code, 2 runs (108 to 152 atoms): 39 to 40 s each on one H200.", "PBEsol single point, with a search for lower electronic states, in the DFT code (152 atoms): 24 s on one H200.", "RPBE single point, with a search for lower electronic states, in the DFT code (152 atoms): 23 s on one H200.", "r²SCAN relaxations of forms, paths and saddles in the DFT code, 5 runs (107 to 108 atoms): 340 to 1,053 s each on 8 vCPUs (AMD EPYC 9755).", "PBEsol single point, with a search for lower electronic states, in the DFT code, 4 runs (107 to 108 atoms): 139 to 431 s each on 8 vCPUs (AMD EPYC, AMD EPYC 9755).", "RPBE single point, with a search for lower electronic states, in the DFT code, 4 runs (107 to 108 atoms): 259 to 418 s each on 8 vCPUs (AMD EPYC, AMD EPYC 9755)."]}